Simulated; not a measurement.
{"series": "The size of As on a site of Ga in crystals with a gap, at the charge +1", "what_changes": "the host", "about": "These values are gathered from the members' own records, and the series may have further members that aren't given here. A pair of members is compared in the methods that have both. The methods disagree on it if two put it in opposite orders, each by more than any stated margin, and it's otherwise too close to tell if one is within that margin. Signs are counted likewise. A percentage is null where the mean size is within the margin. Agreement between methods doesn't show that they're right.", "quantities": [{"quantity": "the relaxation volume with the Fermi level tied to the conduction band's edge, in Å³", "methods_and_checks": ["Plane-wave PAW DFT, from supercells' stresses, with each method on its own lattice. Against measurements, and as a share of their mean size, HSE06 missed the volumes of 12 dopants in Si, Ge, GaAs and diamond by 20% on average, the pressure shifts of 16 levels in Si, Ge, GaAs and InP by 19%, and the traceless dipoles of 6 defects in Si and diamond by 26%, with every clear sign right. Most of those levels' shifts are largely the band's own. No other host was checked, and so no oxide or nitride."], "members": [{"member": "In0.5Ga0.5As ordered in (001) planes", "HSE06": 26.1, "DD-r²SCAN": 25.9, "r²SCAN": 25.7}, {"member": "zinc-blende GaAs", "HSE06": 26.9, "DD-r²SCAN": 26.8, "r²SCAN": 26.7}, {"member": "zinc-blende GaP", "HSE06": 2.9, "DD-r²SCAN": 3.5, "r²SCAN": 3.7}], "agreement": {"margin": 0.7, "all methods": {"on_each_member's_sign": {"agree": 3, "disagree": 0}, "on_each_pair's_order": {"agree": 3, "disagree": 0}}, "DD-r²SCAN against HSE06": {"on_each_member's_sign": {"agree": 3, "disagree": 0}, "on_each_pair's_order": {"agree": 3, "disagree": 0}, "mean_difference": 0.1, "mean_absolute_difference_as_percent_of_the_mean_size": 1.6, "mean_absolute_difference_in_changes_between_members_as_percent_of_their_mean_size": 3.3}, "r²SCAN against HSE06": {"on_each_member's_sign": {"agree": 3, "disagree": 0}, "on_each_pair's_order": {"agree": 3, "disagree": 0}, "mean_difference": 0.0667, "mean_absolute_difference_as_percent_of_the_mean_size": 2.5, "mean_absolute_difference_in_changes_between_members_as_percent_of_their_mean_size": 5.0}}}]}